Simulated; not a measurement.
{"series": "Wet etching of [BF₃–F]⁻, with 3 further water molecules", "what_changes": "the etchant", "about": "These values are gathered from the members' own records, and the series may have further members that aren't given here. A pair of members is compared in the methods that have both. The methods disagree on it if two put it in opposite orders, each by more than any stated margin, and it's otherwise too close to tell if one is within that margin. Signs are counted likewise. A percentage is null where the mean size is within the margin. Agreement between methods doesn't show that they're right.", "quantities": [{"quantity": "the free-energy barrier at 25 °C, in kJ/mol, as the largest rise from the separate reactants, their complex or an intermediate", "methods_and_checks": ["Each cluster is a free molecule, whose name gives the bond that breaks after a dash, or as atoms 1 and 2 of its SMILES, and one step's rate isn't a film's etch rate. The functionals' values are def2-TZVPD single points by PySCF 2.15.1, in SMD water unless another continuum is named, on B3LYP-D4's structures, which a learned potential proposed, and with B3LYP-D4's vibrations. Any CCSD(T) is Psi4 1.11's DLPNO, with MP2's correction to the basis limit and ωB97M-V's solvation. The separate reactants are the cluster alone, and the etchant with its waters, each at 1 mol/L but for water, which is pure. Every method's barrier is along the path whose top is the lowest found by ωB97M-V, though it may start from a minimum beside that path, and every method's highest free energy is on that same path, which needn't be the lowest by the other methods. These calculations missed their check against measurements. ωB97M-V's barriers are 13 kJ/mol (17%) off on average for molecules in water, and order 49 of 53 clearly different pairs rightly, but its differences are about as far off as the measured ones are large. Against films' etch rates it's 27 kJ/mol (30%) off for Si, Ge and their compounds, and 44 (54%) too low for metals' oxides. It orders only 24 of 35 clear pairs of films rightly, and wrongly makes nitride faster than silica in dilute HF, and Ge slower than Si in H₂O₂.", {"for": ["OH⁻", "H₃O⁺ (hydrolysis)", "water, helped by HF"], "about": "Water's own path also runs in such a bath, so a barrier above water's doesn't mean that this etchant slows the step."}], "members": [{"member": "water", "note": "Direct.", "ωB97M-V": 132.5, "PBE0-D3(BJ)": 141.5, "r²SCAN-D4": 127.5, "LC-ωPBE-D3(BJ)": 142.5, "CCSD(T)": 136.4, "ωB97M-V in C-PCM": 145.9}, {"member": "OH⁻", "note": "Direct. Its record lists a doubt.", "ωB97M-V": 189.2, "PBE0-D3(BJ)": 199.0, "r²SCAN-D4": 182.4, "LC-ωPBE-D3(BJ)": 204.8, "CCSD(T)": 198.1, "ωB97M-V in C-PCM": 198.0}, {"member": "H₃O⁺ (hydrolysis)", "note": "Direct.", "ωB97M-V": 119.3, "PBE0-D3(BJ)": 126.3, "r²SCAN-D4": 115.4, "LC-ωPBE-D3(BJ)": 134.4, "CCSD(T)": 117.6, "ωB97M-V in C-PCM": 107.2}, {"member": "water, helped by HF", "note": "Direct.", "ωB97M-V": 139.0, "PBE0-D3(BJ)": 146.6, "r²SCAN-D4": 134.0, "LC-ωPBE-D3(BJ)": 151.9, "CCSD(T)": 144.6, "ωB97M-V in C-PCM": 139.8}], "agreement": {"margin": 4.0, "all methods": {"on_each_member's_sign": {"agree": 4, "disagree": 0}, "on_each_pair's_order": {"agree": 5, "disagree": 1}}, "PBE0-D3(BJ) against ωB97M-V": {"on_each_member's_sign": {"agree": 4, "disagree": 0}, "on_each_pair's_order": {"agree": 6, "disagree": 0}, "mean_difference": 8.35, "mean_absolute_difference_as_percent_of_the_mean_size": 5.8, "mean_absolute_difference_in_changes_between_members_as_percent_of_their_mean_size": 4.5}, "r²SCAN-D4 against ωB97M-V": {"on_each_member's_sign": {"agree": 4, "disagree": 0}, "on_each_pair's_order": {"agree": 6, "disagree": 0}, "mean_difference": -5.17, "mean_absolute_difference_as_percent_of_the_mean_size": 3.6, "mean_absolute_difference_in_changes_between_members_as_percent_of_their_mean_size": 4.0}, "LC-ωPBE-D3(BJ) against ωB97M-V": {"on_each_member's_sign": {"agree": 4, "disagree": 0}, "on_each_pair's_order": {"agree": 6, "disagree": 0}, "mean_difference": 13.4, "mean_absolute_difference_as_percent_of_the_mean_size": 9.2, "mean_absolute_difference_in_changes_between_members_as_percent_of_their_mean_size": 8.8}, "CCSD(T) against ωB97M-V": {"on_each_member's_sign": {"agree": 4, "disagree": 0}, "on_each_pair's_order": {"agree": 6, "disagree": 0}, "mean_difference": 4.18, "mean_absolute_difference_as_percent_of_the_mean_size": 3.5, "mean_absolute_difference_in_changes_between_members_as_percent_of_their_mean_size": 15.5}, "ωB97M-V in C-PCM against ωB97M-V": {"on_each_member's_sign": {"agree": 4, "disagree": 0}, "on_each_pair's_order": {"agree": 5, "disagree": 1}, "mean_difference": 2.73, "mean_absolute_difference_as_percent_of_the_mean_size": 6.1, "mean_absolute_difference_in_changes_between_members_as_percent_of_their_mean_size": 39.1}}}, {"quantity": "the path's highest free energy above the separate reactants at 25 °C, in kJ/mol", "methods_and_checks": ["Each cluster is a free molecule, whose name gives the bond that breaks after a dash, or as atoms 1 and 2 of its SMILES, and one step's rate isn't a film's etch rate. The functionals' values are def2-TZVPD single points by PySCF 2.15.1, in SMD water unless another continuum is named, on B3LYP-D4's structures, which a learned potential proposed, and with B3LYP-D4's vibrations. Any CCSD(T) is Psi4 1.11's DLPNO, with MP2's correction to the basis limit and ωB97M-V's solvation. The separate reactants are the cluster alone, and the etchant with its waters, each at 1 mol/L but for water, which is pure. Every method's barrier is along the path whose top is the lowest found by ωB97M-V, though it may start from a minimum beside that path, and every method's highest free energy is on that same path, which needn't be the lowest by the other methods. These calculations missed their check against measurements. ωB97M-V's barriers are 13 kJ/mol (17%) off on average for molecules in water, and order 49 of 53 clearly different pairs rightly, but its differences are about as far off as the measured ones are large. Against films' etch rates it's 27 kJ/mol (30%) off for Si, Ge and their compounds, and 44 (54%) too low for metals' oxides. It orders only 24 of 35 clear pairs of films rightly, and wrongly makes nitride faster than silica in dilute HF, and Ge slower than Si in H₂O₂.", {"for": ["OH⁻", "H₃O⁺ (hydrolysis)", "water, helped by HF"], "about": "Water's own path also runs in such a bath, so a barrier above water's doesn't mean that this etchant slows the step."}], "members": [{"member": "water", "ωB97M-V": 132.5, "PBE0-D3(BJ)": 141.5, "r²SCAN-D4": 127.5, "LC-ωPBE-D3(BJ)": 142.5, "CCSD(T)": 136.4, "ωB97M-V in C-PCM": 145.9}, {"member": "OH⁻", "ωB97M-V": 189.2, "PBE0-D3(BJ)": 199.0, "r²SCAN-D4": 182.4, "LC-ωPBE-D3(BJ)": 204.8, "CCSD(T)": 198.1, "ωB97M-V in C-PCM": 198.0}, {"member": "H₃O⁺ (hydrolysis)", "ωB97M-V": 119.3, "PBE0-D3(BJ)": 126.3, "r²SCAN-D4": 115.4, "LC-ωPBE-D3(BJ)": 134.4, "CCSD(T)": 117.6, "ωB97M-V in C-PCM": 107.2}, {"member": "water, helped by HF", "ωB97M-V": 139.0, "PBE0-D3(BJ)": 146.6, "r²SCAN-D4": 134.0, "LC-ωPBE-D3(BJ)": 151.9, "CCSD(T)": 144.6, "ωB97M-V in C-PCM": 139.8}], "agreement": {"margin": 4.0, "all methods": {"on_each_member's_sign": {"agree": 4, "disagree": 0}, "on_each_pair's_order": {"agree": 5, "disagree": 1}}, "PBE0-D3(BJ) against ωB97M-V": {"on_each_member's_sign": {"agree": 4, "disagree": 0}, "on_each_pair's_order": {"agree": 6, "disagree": 0}, "mean_difference": 8.35, "mean_absolute_difference_as_percent_of_the_mean_size": 5.8, "mean_absolute_difference_in_changes_between_members_as_percent_of_their_mean_size": 4.5}, "r²SCAN-D4 against ωB97M-V": {"on_each_member's_sign": {"agree": 4, "disagree": 0}, "on_each_pair's_order": {"agree": 6, "disagree": 0}, "mean_difference": -5.17, "mean_absolute_difference_as_percent_of_the_mean_size": 3.6, "mean_absolute_difference_in_changes_between_members_as_percent_of_their_mean_size": 4.0}, "LC-ωPBE-D3(BJ) against ωB97M-V": {"on_each_member's_sign": {"agree": 4, "disagree": 0}, "on_each_pair's_order": {"agree": 6, "disagree": 0}, "mean_difference": 13.4, "mean_absolute_difference_as_percent_of_the_mean_size": 9.2, "mean_absolute_difference_in_changes_between_members_as_percent_of_their_mean_size": 8.8}, "CCSD(T) against ωB97M-V": {"on_each_member's_sign": {"agree": 4, "disagree": 0}, "on_each_pair's_order": {"agree": 6, "disagree": 0}, "mean_difference": 4.18, "mean_absolute_difference_as_percent_of_the_mean_size": 3.5, "mean_absolute_difference_in_changes_between_members_as_percent_of_their_mean_size": 15.5}, "ωB97M-V in C-PCM against ωB97M-V": {"on_each_member's_sign": {"agree": 4, "disagree": 0}, "on_each_pair's_order": {"agree": 5, "disagree": 1}, "mean_difference": 2.73, "mean_absolute_difference_as_percent_of_the_mean_size": 6.1, "mean_absolute_difference_in_changes_between_members_as_percent_of_their_mean_size": 39.1}}}]}